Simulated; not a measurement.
{"formula": "Fr2MnSe2", "space_group": "Ibam", "property": "relaxed structure and formation energy", "method": {"name": "r²SCAN+rVV10", "program": "dft", "known_error": "On compounds with a large volume per atom in our tests, it missed measured formation enthalpies by 0.06 eV per atom and volumes by 1.7% on average."}, "notes": ["DFT took every step of the relaxation. No distortion of lower symmetry was looked for, except any that an order of spins or orbitals brings, so the crystal may be unstable against one.", "The values with spin–orbit coupling rest on a further run, with no atom moved and the spins started along c. All the others leave it out.", "The hull is built from a list of measured and predicted phases of these elements, in the same method. Most of those were relaxed by a learned potential and then loosely by DFT, which in a few left the potential's cell as it was.", "Our list of phases has no other structure of this formula, so none was compared.", "Nearly all the compounds of Fr from which the hull is built are copies of like elements' compounds, so a missing competing phase is likelier than usual.", "Francium has no stable isotope, so this crystal is radioactive.", "Its gap is called direct or indirect in the zone of the magnetic cell, which is twice as large as the crystal's primitive cell and folds its bands.", "Without a U, the gap in r²SCAN+rVV10 of a compound with moments on an open d shell can be several times too narrow.", "r²SCAN+rVV10 can choose the wrong magnetic order, or give one to a crystal that really has none."], "values": {"formation_energy_eV_per_atom": -1.257, "energy_above_hull_meV_per_atom": 0, "band_gap_eV": 2.07, "gap_is_direct": false, "least_direct_gap_eV": 2.21, "density_g_per_cm3": 5.9, "volume_Å3_per_atom": 37.12, "magnetic_order": "antiferromagnetic", "kind_of_order_is_decided_in_this_method": true, "net_moment_μB_per_formula_unit": 0.0, "formation_energy_with_spin_orbit_eV_per_atom": -1.261, "band_gap_with_spin_orbit_eV": 2.02, "dimensions_of_bonding": 3, "is_polar": false, "nearest_neighbours_Å": {"Mn–Se": 2.55, "Fr–Se": 3.64}, "neighbours": {"Fr": "6 Se at 3.64 to 4.01 Å and 2 Mn at 3.77 Å", "Mn": "4 Se at 2.55 Å [MnSe₄ tetrahedron, angles 99 to 116°]", "Se": "2 Mn at 2.55 Å (81° apart) and 6 Fr at 3.64 to 4.01 Å"}, "shortest_distances_of_other_pairs_Å": {"Mn–Mn": 3.33}, "lowest_mixture_of_other_formulas": [{"formula": "Fr6MnSe4", "space_group": "P6_3mc", "share_of_atoms": 0.55, "formation_energy_eV_per_atom": -1.241, "structure_is_by_analogy": true}, {"formula": "Fr2Mn3Se4", "space_group": "Ibam", "share_of_atoms": 0.45, "formation_energy_eV_per_atom": -1.201, "structure_is_by_analogy": true}], "energy_above_that_mixture_meV_per_atom": -34}, "structure": {"cell": {"a": 7.63, "b": 14.608, "c": 6.661}, "sites": [["Fr", "8j", 0.1627, 0.3496, 0], ["Mn", "4a", 0, 0, 0.25], ["Se", "8j", 0.1767, 0.0949, 0]], "relaxed_in": "r²SCAN+rVV10", "before_relaxation": {"source": "a guess, made by putting other elements into another crystal's structure, with its cell estimated from like compounds, by learned potentials and a fit to DFT's volumes", "space_group": "Ibam", "cell": {"a": 7.699, "b": 14.676, "c": 6.874}, "sites": [["Fr", "8j", 0.1646, 0.3524, 0], ["Mn", "4a", 0, 0, 0.25], ["Se", "8j", 0.1776, 0.0967, 0]]}}, "notes_on_the_results": {"notes": ["Through its 4 Se, Mn shares edges with 2 Mn. That count leaves out Fr.", "The formation energy is relative to bcc Fr (a calculated form, as the solid has never been made), antiferromagnetic δ-Mn (lower in r²SCAN+rVV10 than its usual form) and trigonal Se.", "The relaxed crystal is itself among the listed phases, one built by analogy with a form of Cs₂MnSe₂."]}, "run_times": {"relaxation_and_ground_state": ["r²SCAN+rVV10 single point, 6 runs (spin-polarised): from 55 s (10 atoms, 16 k-points, light settings) to 2.0 min (10 atoms, 32 k-points) on 4 vCPUs (Intel Xeon), summing to 7.8 min.", "r²SCAN+rVV10 single point, 4 runs (20 atoms, spin-polarised, light settings): from 26 s (8 k-points) to 42 s (16 k-points) on 16 vCPUs (Intel Xeon), summing to 2.3 min.", "r²SCAN+rVV10 relaxation, 4 runs (spin-polarised): from 99 s (10 atoms, 120 k-points, 2 steps) to 4.8 min (20 atoms, 18 k-points, 7 steps) on 16 vCPUs (Intel Xeon), summing to 13 min.", "r²SCAN+rVV10 single point with band energies, 3 runs (20 atoms, spin-polarised): from 62 s (8 k-points, bands at 13 k-points) to 3.5 min (60 k-points, bands at 36 k-points) on 16 vCPUs (Intel Xeon), summing to 7.6 min.", "r²SCAN+rVV10+SOC single point with band energies (20 atoms, 8 k-points, bands at 13 k-points): 9.0 min on 16 vCPUs (Intel Xeon).", "Together these used 8.9 vCPU-hours."]}}